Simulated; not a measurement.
{"title": "N dissolved in TiSi, between its sites and at its vacancies", "series": ["Light impurities in TiSi, at Si vacancies", "Light impurities in TiSi, at Ti vacancies", "Light impurities in TiSi, between the sites", "N in silicides, at vacancies", "N in silicides, between the sites"], "method": "Plane-wave PAW DFT in VASP 6.6.1, in a neutral periodic cell of the ideal crystal, of fixed size, with no spin–orbit coupling. The supercells have no spin, though PBEsol tested the guest's main structures for a moment. The learned potentials PET-MAD-S 1.6 and PET-OMat-S 1.0 proposed structures and shaped the optimiser's steps, and give none of the values. r²SCAN relaxed them with quicker settings: a coarse 2×2×2 k-mesh, a smearing of 0.2 eV, a cutoff of 400 eV, and softer PAW datasets, some with fewer semicore shells. Those also gave the guest's force constants, by central differences with the host held still. Its final energies are single points at 500 eV, with the recommended or harder datasets, on a 5×5×5 mesh in the coarse mesh's density (Harris's energy), extrapolated from a smearing of 0.1 eV to none. For those each structure was given any symmetry that it had within 0.1 Å, and stretched to those datasets' lattice, which was relaxed at 800 eV. r²SCAN+rVV10, PBEsol and RPBE gave single points at those structures on the coarse mesh, stretched to each one's own lattice (for r²SCAN+rVV10 only to first order, by the pressure), and take r²SCAN's correction for the mesh and its force constants. Each relaxed its own gases and elements.", "search": "Each potential relaxed the guest from starts all over the crystal and within 2.8 Å of each vacancy, and shook the lowest forms. Forms with a neighbour of another element in the vacancy, and the guest at that neighbour's site, were also sought. r²SCAN screened the unlike low ones by single points, and relaxed the likeliest. A lower form can be missed, and the guest meets no other defect or guest. Twenty random cases were searched again, harder and from another seed but with the same potentials. They gave no lower interstitial, and one trap that was 0.04 eV lower. ", "definitions": "A solution energy is that of putting one guest atom in the crystal, in the lowest form found, and is positive where that costs energy. It's static unless it has the zero-point energies, of the guest and the gas alone. At a vacancy the guest may take the empty site or lie beside it, and the removed atom joins its own pure element (diamond-cubic Si; hexagonal close-packed Ti), so those energies are lower in a crystal that is poor in that element, and the sites are not for one equilibrium. A binding energy is that gained when an interstitial guest meets a vacancy that is already there. A solubility is the guests per host atom in equilibrium with 1 bar of each named gas, for an ideal gas and guests that don't meet. Above about −2 it only says how far the guest's activity must fall for the solution to be dilute, and any compound that the guest forms with the host would cap it. Values at a temperature count the guest's own harmonic vibrations and its equivalent places, but not the host's vibrations, expansion, melting or changes of phase, which can be worth a decade or two. A relaxation volume is the defect's swelling of the crystal at a fixed shape: the rise in the cell's pressure times its volume, over the bulk modulus for an even scaling of the perfect crystal. A free crystal's can differ much where the crystal is anisotropic or its atoms shift under pressure, and a small one even in sign. The strain energy is roughly what the even swelling would release, and hasn't been taken off.", "known_errors": "We found no sound measurement for this sort of guest and host, so these values are unchecked. In tests, a still finer mesh moved solution and binding energies by up to 0.07 eV (6%) in eight cases, harder datasets at 600 eV by up to 0.04 eV (1%) in six, and a self-consistent density moved five solution energies by up to 0.03 eV (1%). Seventeen metals' vacancies were within 3% of a second program's. The fine mesh's own correction can be 0.6 eV (20 to 60%), so the other methods, which borrow it, aren't wholly independent. The cell's size wasn't tested. Relaxation volumes come from the coarse mesh, and were up to 12% off for five interstitials, and probably about 20% for copper's vacancy, though one doubtful test gave 50%.", "host": {"name": "TiSi", "structure": "FeB type", "space_group": "Pnma (62)", "r²SCAN lattice constants, Å": [6.513, 3.634, 4.994], "r²SCAN bulk modulus, under a uniform stretch with no relaxation, GPa": 155, "supercell": "96 sites, about 12 Å or more from their images", "formation energy, eV per atom": {"r²SCAN": -0.8, "r²SCAN+rVV10": -0.82, "PBEsol": -0.85, "RPBE": -0.74}, "r²SCAN mean Bader charges, e": {"Ti": 1.23, "Si": -1.23}}, "forms": {"as an interstitial": {"solution energy, eV": {"from N₂ gas": {"static": {"r²SCAN": 0.55, "r²SCAN+rVV10": 0.41, "PBEsol": 0.21, "RPBE": 0.9}, "with zero-point energies": {"r²SCAN": 0.55, "r²SCAN+rVV10": 0.41, "PBEsol": 0.21, "RPBE": 0.91}}, "from NH₃, leaving H₂": {"static": {"r²SCAN": 1.54, "r²SCAN+rVV10": 1.41, "PBEsol": 1.44, "RPBE": 1.72}, "with zero-point energies": {"r²SCAN": 1.1, "r²SCAN+rVV10": 0.97, "PBEsol": 1.0, "RPBE": 1.3}}}, "agreement": "r²SCAN, r²SCAN+rVV10, PBEsol and RPBE put the static solution energy from N₂ gas from 0.21 to 0.90 eV, a spread of 125% of r²SCAN's value.", "log₁₀ of the solubility in this form": {"under N₂": {"100 °C": {"r²SCAN": -11.7, "r²SCAN+rVV10": -9.9, "PBEsol": -7.1, "RPBE": -16.5}, "400 °C": {"r²SCAN": -8.4, "r²SCAN+rVV10": -7.4, "PBEsol": -5.9, "RPBE": -11.1}, "800 °C": {"r²SCAN": -6.8, "r²SCAN+rVV10": -6.2, "PBEsol": -5.2, "RPBE": -8.5}}, "under NH₃ and H₂": {"100 °C": {"r²SCAN": -15.0, "r²SCAN+rVV10": -13.2, "PBEsol": -13.6, "RPBE": -17.6}, "400 °C": {"r²SCAN": -7.7, "r²SCAN+rVV10": -6.7, "PBEsol": -6.9, "RPBE": -9.1}, "800 °C": {"r²SCAN": -4.1, "r²SCAN+rVV10": -3.5, "PBEsol": -3.6, "RPBE": -5.0}}}, "r²SCAN's lowest form": {"form": "The guest lies 1.79 Å from the nearest site, which is one of Ti.", "guest's nearest atoms' distances, Å": {"Ti": [1.95, 1.96, 2.24, 2.24], "Si": [2.09, 2.09]}, "guest's Bader charge, e": -1.82, "guest's Bader volume, Å³": 10.6, "quanta of the guest's vibrations, meV": [23, 47, 85], "relaxation volume, Å³": 5.6, "strain energy of the fixed cell, eV": 0.01, "atoms around the guest (x y z from it, Å)": "Ti -1.94 0.00 -0.21; Ti 1.63 0.00 1.09; Si -0.38 -1.78 1.04; Si -0.38 1.78 1.04; Ti 0.52 -1.68 -1.39; Ti 0.52 1.68 -1.39; Si -0.98 0.00 2.56; Si -0.99 0.00 -2.68; Si 2.49 0.00 -1.56; Si 2.95 -1.82 -0.08; Si 2.95 1.82 -0.08"}}, "at the Si vacancy": {"lone vacancy's formation energy, eV": {"r²SCAN": 2.84, "r²SCAN+rVV10": 2.94, "PBEsol": 3.0, "RPBE": 2.55}, "solution energy, with the making of the vacancy, eV": {"from N₂ gas": {"static": {"r²SCAN": 0.72, "r²SCAN+rVV10": 0.64, "PBEsol": 0.71, "RPBE": 1.07}, "with zero-point energies": {"r²SCAN": 0.72, "r²SCAN+rVV10": 0.65, "PBEsol": 0.72, "RPBE": 1.08}}, "from NH₃, leaving H₂": {"static": {"r²SCAN": 1.71, "r²SCAN+rVV10": 1.64, "PBEsol": 1.94, "RPBE": 1.89}, "with zero-point energies": {"r²SCAN": 1.27, "r²SCAN+rVV10": 1.2, "PBEsol": 1.51, "RPBE": 1.47}}}, "binding energy, eV": {"static": {"r²SCAN": 2.67, "r²SCAN+rVV10": 2.71, "PBEsol": 2.49, "RPBE": 2.38}, "with zero-point energies": {"r²SCAN": 2.67, "r²SCAN+rVV10": 2.71, "PBEsol": 2.49, "RPBE": 2.38}}, "agreement": "r²SCAN, r²SCAN+rVV10, PBEsol and RPBE put the static binding energy from 2.38 to 2.71 eV, a spread of 12% of r²SCAN's value.", "log₁₀ of the vacancies per host atom that would trap half of the guests": {"100 °C": {"r²SCAN": -36.1, "r²SCAN+rVV10": -36.7, "PBEsol": -33.8, "RPBE": -32.3}, "400 °C": {"r²SCAN": -20.1, "r²SCAN+rVV10": -20.4, "PBEsol": -18.8, "RPBE": -17.9}, "800 °C": {"r²SCAN": -12.6, "r²SCAN+rVV10": -12.8, "PBEsol": -11.8, "RPBE": -11.3}}, "in r²SCAN": {"form": "The guest lies 0.8 Å from the nearest site, which is one of Si. Site with no atom of its own within 0.7 Å: Si (0.8 Å from the guest).", "guest's nearest atoms' distances, Å": {"Ti": [1.91, 2.18, 2.18, 2.25, 2.25]}, "guest's Bader charge, e": -1.62, "guest's Bader volume, Å³": 12.1, "quanta of the guest's vibrations, meV": [43, 46, 73], "relaxation volume, Å³": -3.4, "strain energy of the fixed cell, eV": 0.0, "atoms around the guest (x y z from it, Å)": "Ti 0.71 0.00 -1.77; Ti -1.47 1.57 -0.32; Ti -1.47 -1.57 -0.32; Ti 1.41 1.58 0.76; Ti 1.41 -1.58 0.76; Si -0.81 1.74 2.22; Si -0.81 -1.74 2.22; Si 3.11 0.00 -0.34; Si -0.80 1.81 -2.80; Si -0.80 -1.81 -2.80; Ti -2.68 0.00 2.17; Ti 0.61 0.00 3.41; Si -3.48 0.00 -0.26"}}, "at the Ti vacancy": {"lone vacancy's formation energy, eV": {"r²SCAN": 3.41, "r²SCAN+rVV10": 3.51, "PBEsol": 3.43, "RPBE": 3.1}, "solution energy, with the making of the vacancy, eV": {"from N₂ gas": {"static": {"r²SCAN": 3.29, "r²SCAN+rVV10": 3.22, "PBEsol": 3.02, "RPBE": 3.42}, "with zero-point energies": {"r²SCAN": 3.29, "r²SCAN+rVV10": 3.23, "PBEsol": 3.03, "RPBE": 3.43}}, "from NH₃, leaving H₂": {"static": {"r²SCAN": 4.28, "r²SCAN+rVV10": 4.22, "PBEsol": 4.25, "RPBE": 4.24}, "with zero-point energies": {"r²SCAN": 3.84, "r²SCAN+rVV10": 3.78, "PBEsol": 3.82, "RPBE": 3.82}}}, "binding energy, eV": {"static": {"r²SCAN": 0.68, "r²SCAN+rVV10": 0.7, "PBEsol": 0.62, "RPBE": 0.58}, "with zero-point energies": {"r²SCAN": 0.67, "r²SCAN+rVV10": 0.7, "PBEsol": 0.62, "RPBE": 0.58}}, "agreement": "r²SCAN, r²SCAN+rVV10, PBEsol and RPBE put the static binding energy from 0.58 to 0.70 eV, a spread of 18% of r²SCAN's value.", "log₁₀ of the vacancies per host atom that would trap half of the guests": {"100 °C": {"r²SCAN": -9.2, "r²SCAN+rVV10": -9.6, "PBEsol": -8.5, "RPBE": -7.9}, "400 °C": {"r²SCAN": -5.1, "r²SCAN+rVV10": -5.3, "PBEsol": -4.7, "RPBE": -4.4}, "800 °C": {"r²SCAN": -3.2, "r²SCAN+rVV10": -3.4, "PBEsol": -3.0, "RPBE": -2.8}}, "in r²SCAN": {"form": "The guest lies 1.6 Å from the nearest site, which is one of Ti. Site with no atom of its own within 0.7 Å: Ti (1.6 Å from the guest).", "guest's nearest atoms' distances, Å": {"Si": [1.9, 1.9], "Ti": [2.05, 2.27, 2.27]}, "guest's Bader charge, e": -1.96, "guest's Bader volume, Å³": 12.7, "quanta of the guest's vibrations, meV": [53, 54, 55], "relaxation volume, Å³": -1.7, "strain energy of the fixed cell, eV": 0.0, "atoms around the guest (x y z from it, Å)": "Si 0.40 1.61 0.93; Si 0.40 -1.61 0.93; Ti -1.73 0.00 1.11; Ti -0.70 1.66 -1.37; Ti -0.70 -1.66 -1.37; Si 0.85 0.00 -2.57; Si 0.85 0.00 2.65; Si -2.66 0.00 -1.52"}}}, "run_times": ["a perfect crystal, relaxed in r²SCAN in VASP, 4 runs (2 to 8 atoms): 74 to 1,187 s each on 32 vCPUs (AMD EPYC, Intel Xeon).", "a perfect crystal, relaxed in PBEsol in VASP, 3 runs (2 to 8 atoms): 35 to 664 s each on 32 vCPUs (AMD EPYC).", "a perfect crystal, relaxed in RPBE in VASP, 3 runs (2 to 8 atoms): 33 to 858 s each on 32 vCPUs (AMD EPYC, Intel Xeon).", "a perfect crystal, relaxed in r²SCAN+rVV10 in VASP, 3 runs (2 to 8 atoms): 77 to 810 s each on 32 vCPUs (AMD EPYC, Intel Xeon).", "a reference gas, relaxed in r²SCAN in VASP, with its vibrations, 3 runs (2 to 4 atoms): 197 to 542 s each on 16 vCPUs (AMD EPYC).", "a reference gas, relaxed in PBEsol in VASP, with its vibrations, 3 runs (2 to 4 atoms): 131 to 211 s each on 16 vCPUs (AMD EPYC).", "a reference gas, relaxed in RPBE in VASP, with its vibrations, 3 runs (2 to 4 atoms): 90 to 210 s each on 16 vCPUs (AMD EPYC).", "a reference gas, relaxed in r²SCAN+rVV10 in VASP, with its vibrations, 3 runs (2 to 4 atoms): 550 to 1,448 s each on 16 vCPUs (AMD EPYC).", "single points in r²SCAN and r²SCAN+rVV10 in VASP, with Bader charges by critic2, and r²SCAN's levels on the fine mesh, 9 runs (95 to 97 atoms): 2,287 to 7,147 s each on 32 vCPUs (AMD EPYC, Intel Xeon).", "a PBEsol single point in VASP, on the coarse mesh, 9 runs (95 to 97 atoms): 454 to 811 s each on 16 vCPUs (AMD EPYC, Intel Xeon).", "a RPBE single point in VASP, on the coarse mesh, 9 runs (95 to 97 atoms): 429 to 925 s each on 16 vCPUs (AMD EPYC, Intel Xeon).", "a search for forms and paths with the learned potential PET-MAD-S 1.6, which only proposes structures (97 atoms): 971 s on 8 vCPUs (AMD EPYC).", "a search for forms and paths with the learned potential PET-OMat-S 1.0, which only proposes structures (97 atoms): 472 s on 8 vCPUs (Intel Xeon).", "the choice of the next runs, with any further paths from the learned potential PET-MAD-S 1.6, 5 runs: 2 to 259 s each on 4 vCPUs (AMD EPYC).", "a r²SCAN single point in VASP, to screen a proposed structure, 45 runs (95 to 97 atoms): 396 to 918 s each on 16 vCPUs (AMD EPYC, Intel Xeon).", "a r²SCAN relaxation in VASP, with the guest's force constants, 5 runs (96 to 97 atoms): 1,351 to 2,564 s each on 32 vCPUs (AMD EPYC, Intel Xeon).", "a r²SCAN search for a saddle in VASP, with the guest's force constants and a descent to its ends, 3 runs (97 atoms): 2,029 to 6,270 s each on 32 vCPUs (AMD EPYC, Intel Xeon).", "a r²SCAN search for a saddle in VASP, from an elastic band, with the guest's force constants and a descent to its ends (97 atoms): 8,236 s on 32 vCPUs (AMD EPYC).", "PBEsol single points in VASP, with and without spin, 4 runs (96 to 97 atoms): 1,093 to 1,941 s each on 16 vCPUs (AMD EPYC).", "a search for single sites' forms with the learned potential PET-MAD-S 1.6, which only proposes structures, 2 runs (95 atoms): 378 to 454 s each on 4 vCPUs (AMD EPYC).", "a search for single sites' forms with the learned potential PET-OMat-S 1.0, which only proposes structures, 2 runs (95 atoms): 264 to 297 s each on 4 vCPUs (AMD EPYC).", "a r²SCAN relaxation in VASP, 2 runs (95 atoms): 628 to 1,103 s each on 32 vCPUs (AMD EPYC, Intel Xeon).", "a search for the guest's forms at a vacancy with the learned potential PET-MAD-S 1.6, which only proposes structures, 4 runs (96 atoms): 208 to 547 s each on 8 vCPUs (AMD EPYC).", "a search for the guest's forms at a vacancy with the learned potential PET-OMat-S 1.0, which only proposes structures, 2 runs (96 atoms): 159 to 160 s each on 8 vCPUs (AMD EPYC)."]}